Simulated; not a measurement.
{"formula": "Sc6CuIn3", "space_group": "P2_1/m", "property": "magnetic ground state among collinear orders", "method": {"name": "r²SCAN", "program": "dft", "known_error": "On metals with no moment on V to Ni or in an f shell in our tests, it told rightly whether a magnet has a net moment or is an antiferromagnet in 4 of 7, gave moments to 7 of 18 that have no magnetic order, and made weak magnets' moments several times too large. Its competing phases and elements may have used any of our builds. Put on one zero, their energies agreed within 0.13 meV per atom in nine of ten, but about one magnetic run in fifty ended in another state."}, "notes": ["The moments are spins alone, and a site's is that within a sphere whose radius is about 0.4 of its atom's shortest bond.", "A label such as Sc1 counts that element's sites, in the structure's order.", "r²SCAN can give a metal moments that are too large, or that the real one lacks, and can choose the wrong order."], "caution": "Some of these results are doubtful; see the notes after them.", "structure": {"cell": {"a": 8.556, "b": 4.942, "c": 10.801, "beta": 107.67}, "sites": [["Sc", "2e", 0.0416, 0.25, 0.4178], ["Sc", "2e", 0.2808, 0.25, 0.0079], ["Sc", "2e", 0.3627, 0.25, 0.3296], ["Sc", "2e", 0.4078, 0.25, 0.63], ["Sc", "2e", 0.6452, 0.25, 0.1837], ["Sc", "2e", 0.8175, 0.25, 0.8287], ["Cu", "2e", 0.5359, 0.25, 0.8845], ["In", "2e", 0.121, 0.25, 0.7218], ["In", "2e", 0.7219, 0.25, 0.5263], ["In", "2e", 0.9754, 0.25, 0.1181]], "relaxed_in": "r²SCAN", "starting_structure": "a guess, made by putting other elements into a known structure and scaling its cell"}, "values": {"magnetic_order": "antiferromagnetic", "kind_of_order_is_decided_in_this_method": true, "net_moment_μB_per_formula_unit": 0.0, "site_moments_μB": {"Sc1": [0.34, -0.34], "Sc2": [0.04, -0.04], "Sc3": [0.44, -0.44], "Sc4": [0.16, -0.16], "Sc5": [0.12, -0.12], "Sc6": [0.14, -0.14], "In2": [0.05, -0.05]}, "list_of_orders": [{"order": "the ground state's order (spins opposed in none of the Sc3–Sc4 pairs at 3.10 Å, none of the Sc1–Sc1 pairs at 3.25 Å, none of the Sc1–Sc3 pairs at 5.59 Å and all of the Sc3–Sc4 pairs at 7.68 Å)", "energy_meV_per_magnetic_atom": -5.4}, {"order": "parallel spins", "energy_meV_per_magnetic_atom": 0}, {"order": "spins opposed in none of the Sc3–Sc4 pairs at 3.10 Å, all of the Sc1–Sc1 pairs at 3.25 Å, 3/5 of the Sc1–Sc3 pairs at 5.59 Å and all of the Sc3–Sc4 pairs at 7.68 Å", "energy_meV_per_magnetic_atom": 4.9}]}, "ground_state": {"method": "r²SCAN", "program": "dft", "energy_above_hull_meV_per_atom": 81}, "notes_on_the_results": {"notes": ["By their coarse meshes of k-points, the list's energies can be several meV off.", "Spins are parallel out to 7.90 Å, and opposed in all of the Sc1–Sc3 pairs at 8.14 Å and in all of the Sc3–Sc3 pairs at 8.28 Å. That leaves out the Sc atoms with smaller moments.", "This is the lowest state found from 42 collinear starts. The list's distances and energies, per magnetic atom, are from rougher runs with fewer k-points, on the structure relaxed from parallel spins. With the full k-points, and relaxed only where that promised a gain, this state lies 5.4 meV per magnetic atom below parallel spins. Relaxing this order promised next to no gain, so its structure is the one to which the parallel start relaxed. The list leaves out further states, from +11.5 up. The atoms that count as magnetic here are 1/3 of the Sc."]}}